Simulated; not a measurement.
{"material": "F-43m CdS(110) on R-3m CuAlO₂(01-12)", "family": "junctions of semiconductors and insulators", "design": {"substrate": "CuAlO2", "film": "CdS F-43m", "fit": 1}, "method": "One abrupt interface between two stoichiometric slabs in vacuum, at 0 K, with the film strained to the substrate. Indices are on the axes of each space group's standard setting. Each crystal was relaxed beforehand in r²SCAN+rVV10 in VASP. The learned potential PET-MAD ranked its faces and endings, and with D3 chose the arrangement, and but for magnetic metals and some other magnets set the film's thinning and inner displacements and each slab's far face, which DFT holds as they are. r²SCAN+rVV10 in our DFT code (PAW, 480 eV, dipole correction) relaxed up to 6 Å on each side of the interface, and the same atoms of each slab alone, for up to three pairs of endings. The values are those of the pair with the highest work of separation less the cost of its two cuts, which is the potential's less what the bare slabs gain in DFT. Band edges are those of the unstrained bulk crystals in HSE06, plus any spin–orbit shift from r²SCAN in VASP, lined up by the atoms' potentials in each slab's middle, and followed to the interface along any field there.", "check_against_measurements": {"summary": "The valence offsets were compared with published measurements on 103 pairs, whatever face was measured, and the conduction offsets on 40, many of them derived from measured gaps. They were 0.91 and 0.93 eV off (root mean square). Half of the valence offsets were within 0.38 eV, but 19 missed by over 1 eV, and the worst by 3.9 eV. Sorted afterwards, those with a face that is said to be made neutral by a partly filled plane, or with a warning of a field, did no better than predicting no change, and those with a gap of over 6 eV were about 1.2 eV off. The work and the dipole are unchecked. About a fifth of the library was added after this comparison: most of its magnets, ordered alloys and semimetals, every crystal of over 24 atoms, and those with Pr, Nd or a noble gas.", "properties": {"valence offset": {"bar": "missed, with a mean error in a change of 0.92 eV, against a bar of 0.35 and 1.76 for predicting no change", "least_change_taken_as_resolved": "0.95 eV"}, "conduction offset": {"bar": "missed, with a mean error in a change of 0.70 eV, against a bar of 0.35 and 1.42 for predicting no change", "least_change_taken_as_resolved": "0.95 eV"}}}, "known_limit": "Our DFT code often warns that a k-mesh, which is shifted off Γ, lacks the crystal's symmetry. For 107 bulk crystals with that warning, the HSE06 gaps were within 0.1 eV of VASP's. Its effect on the slabs is untested.", "warnings": ["Nothing tests how far the two crystals would react in time, or whether this interface could be grown. Other faces, endings or oxygen contents can give very different values."], "substrate": {"formula": "CuAlO2", "space_group": "R-3m", "lattice_lengths_A": [2.834, 2.834, 16.945], "face": "(01-12)", "cells_in_the_ending": 1, "outer_planes_before_relaxing": "O, CuAl at 0.5 Å, O at 1.0 Å, O at 2.4 Å", "on_the_relaxed_bare_face": "each element's outermost atom lies at a depth of 0.0 Å for O, 0.5 Å for Cu and 0.6 Å for Al", "hse06_gap_eV": 3.5, "r2scan_rvv10_gap_without_spin_orbit_coupling_eV": 2.24, "spin_orbit_coupling_included": true, "bare_ionisation_energy_eV": 5.93, "bare_electron_affinity_eV": 2.43}, "film": {"formula": "CdS", "space_group": "F-43m", "lattice_lengths_A": [5.862, 5.862, 5.862], "face": "(110)", "cells_in_the_ending": 1, "outer_planes_before_relaxing": "CdS, CdS at 2.1 Å", "on_the_relaxed_bare_face": "each element's outermost atom lies at a depth of 0.0 Å for S and 0.6 Å for Cd", "note": "The lattice lengths are the unstrained crystal's, and the bare levels the strained film's.", "hse06_gap_eV": 2.11, "r2scan_rvv10_gap_without_spin_orbit_coupling_eV": 1.5, "spin_orbit_coupling_included": true, "bare_ionisation_energy_eV": 6.69, "bare_electron_affinity_eV": 4.58}, "fit": "2 cells of CdS(110) on 3 of CuAlO₂(01-12), with [001] along [01-1-1], in 50.0 Å² and 140 atoms; the film is strained by +2.6% and +0.3% in the plane and −1.3% along its normal", "values": {"valence_offset_eV": -0.42, "conduction_offset_eV": -1.8, "work_of_separation_J_per_m2": 0.81, "shortest_distance_across_A": 2.57, "interface_dipole_eV": 0.34, "alignment": "staggered (type II), with the lower conduction edge in CdS and the higher valence edge in CuAlO₂"}, "standard_errors": {}, "definitions": {"valence_offset_eV": "The film's valence edge less the substrate's.", "conduction_offset_eV": "The film's conduction edge less the substrate's.", "work_of_separation_J_per_m2": "The energy to part the interface into two relaxed slabs, with the film still strained.", "shortest_distance_across_A": "The shortest distance between an atom of the substrate and one of the film.", "interface_dipole_eV": "How far joining raises the film's levels against the substrate's, from where a common vacuum level puts them."}, "search": ["the learned potential PET-MAD, with D3's dispersion, relaxed 32 placings, and has a work of separation of 0.79 J/m² for this one", "CuAlO₂ ends, before relaxing and in one cell of its face, in O, CuAl at 0.5 Å, O at 1.0 Å, O at 2.4 Å", "CdS ends, before relaxing and in one cell of its face, in CdS, CdS at 2.1 Å"], "other_endings": [], "bonding": "shortest distance across 2.57 Å (Cd–O, the film's atom first); contacts within 1.17 times their covalent radii and 0.7 Å of both atoms' shortest: Cd–Cu 6.0 per nm² at 2.64–2.78 Å", "structure": {"cell_A": [[0.0, 5.881, 0.0], [-8.503, 0.0, 0.0], [0.0, 0.0, 53.76]], "symbols": "O Cu Al O O Cu Al O O Cu Al O O Cu Al O O Cu Al O O Cu Al O O Cu Al O O Cu Al O O Cu Al O O Cu Al O O Cu Al O O Cu Al O O Cu Al O O Cu Al O O Cu Al O O Cu Al O O Cu Al O O Cu Al O O Cu Al O O Cu Al O O Cu Al O O Cu Al O O Cu Al O O Cu Al O Cd S Cd S Cd S Cd S Cd S Cd S Cd S Cd S Cd S Cd S Cd S Cd S Cd S Cd S Cd S Cd S Cd S Cd S Cd S Cd S Cd S Cd S", "substrate_atoms": 96, "positions_from_the_learned_potential_A": [[-4.25, 2.82, 6.97], [-4.25, 1.03, 7.46], [-5.67, 3.79, 7.54], [-4.25, 5.09, 7.88], [-5.67, 3.54, 9.37], [-5.67, 1.75, 9.84], [-4.25, 4.71, 9.81], [-5.67, 5.85, 10.32], [-4.25, 4.25, 11.67], [-4.25, 2.47, 12.18], [-5.67, 5.41, 12.18], [-4.25, 0.68, 12.7], [-5.67, 4.94, 14.02], [-5.67, 3.15, 14.54], [-4.25, 0.21, 14.54], [-5.67, 1.36, 15.05], [-4.25, 5.62, 16.37], [-4.25, 3.83, 16.89], [-5.67, 0.89, 16.89], [-4.25, 2.04, 17.41], [-5.67, 0.42, 18.73], [-5.67, 4.51, 19.25], [-4.25, 1.57, 19.25], [-5.68, 2.73, 19.75], [-4.25, 1.14, 21.08], [-4.25, 5.24, 21.56], [-5.68, 2.28, 21.6], [-4.25, 3.46, 22.03], [-5.62, 1.84, 23.43], [-5.65, 0.02, 23.94], [-4.25, 3.14, 23.84], [-5.65, 4.11, 24.48], [-1.42, 2.82, 6.97], [-1.42, 1.03, 7.46], [-2.83, 3.79, 7.54], [-1.42, 5.09, 7.88], [-2.84, 3.54, 9.37], [-2.83, 1.75, 9.84], [-1.42, 4.71, 9.81], [-2.83, 5.85, 10.32], [-1.42, 4.25, 11.67], [-1.42, 2.47, 12.18], [-2.83, 5.41, 12.18], [-1.42, 0.68, 12.7], [-2.83, 4.94, 14.02], [-2.83, 3.15, 14.54], [-1.42, 0.21, 14.54], [-2.83, 1.36, 15.05], [-1.42, 5.62, 16.37], [-1.42, 3.83, 16.89], [-2.83, 0.89, 16.89], [-1.42, 2.04, 17.41], [-2.83, 0.42, 18.73], [-2.83, 4.51, 19.25], [-1.42, 1.57, 19.25], [-2.82, 2.73, 19.76], [-1.41, 1.11, 21.1], [-1.41, 5.21, 21.62], [-2.82, 2.28, 21.6], [-1.41, 3.43, 22.14], [-2.88, 1.84, 23.44], [-2.85, 0.02, 23.93], [-1.45, 3.01, 24.04], [-2.86, 4.11, 24.48], [-7.09, 2.82, 6.97], [-7.09, 1.03, 7.46], [-0.0, 3.79, 7.54], [-7.09, 5.09, 7.88], [-0.0, 3.54, 9.37], [-8.5, 1.75, 9.84], [-7.09, 4.71, 9.81], [-0.0, 5.85, 10.32], [-7.09, 4.25, 11.67], [-7.09, 2.47, 12.18], [0.0, 5.41, 12.18], [-7.09, 0.68, 12.7], [-8.5, 4.94, 14.02], [0.0, 3.15, 14.54], [-7.09, 0.21, 14.54], [0.0, 1.36, 15.05], [-7.09, 5.62, 16.37], [-7.09, 3.83, 16.89], [-8.5, 0.89, 16.89], [-7.09, 2.04, 17.41], [0.0, 0.42, 18.73], [0.0, 4.51, 19.25], [-7.09, 1.57, 19.25], [-0.0, 2.73, 19.77], [-7.09, 1.11, 21.1], [-7.09, 5.21, 21.62], [-0.0, 2.28, 21.65], [-7.09, 3.43, 22.13], [-8.5, 1.8, 23.52], [-8.5, 5.82, 23.85], [-7.06, 3.01, 24.04], [-8.5, 4.07, 24.57], [-8.48, 0.39, 46.17], [-2.11, 1.48, 46.79], [-2.11, 2.92, 44.73], [-8.49, 4.33, 44.59], [-8.49, 5.87, 42.54], [-2.11, 1.4, 42.62], [-2.12, 2.88, 40.55], [-8.49, 4.3, 40.55], [-8.49, 5.82, 38.5], [-2.12, 1.36, 38.5], [-2.12, 2.88, 36.46], [-8.49, 4.3, 36.46], [-8.49, 5.82, 34.41], [-2.12, 1.36, 34.41], [-2.12, 2.88, 32.37], [-8.49, 4.3, 32.37], [-8.49, 0.01, 30.4], [-2.14, 1.37, 30.31], [-2.14, 2.9, 28.28], [-8.5, 4.26, 28.43], [-8.49, 5.78, 26.52], [-1.98, 1.46, 26.21], [-4.23, 0.39, 46.17], [-6.36, 1.48, 46.79], [-6.36, 2.92, 44.73], [-4.24, 4.33, 44.59], [-4.24, 5.87, 42.54], [-6.36, 1.4, 42.62], [-6.37, 2.88, 40.55], [-4.24, 4.3, 40.55], [-4.24, 5.82, 38.5], [-6.37, 1.36, 38.5], [-6.37, 2.88, 36.46], [-4.24, 4.3, 36.46], [-4.24, 5.82, 34.41], [-6.37, 1.36, 34.41], [-6.37, 2.88, 32.37], [-4.24, 4.3, 32.37], [-4.24, 5.8, 30.33], [-6.34, 1.37, 30.32], [-6.36, 2.89, 28.28], [-4.25, 4.35, 28.21], [-4.24, 0.15, 26.36], [-6.5, 1.46, 26.22]], "relaxed_positions_A": [[-4.25, 2.82, 6.97], [-4.25, 1.03, 7.46], [-5.67, 3.79, 7.54], [-4.25, 5.09, 7.88], [-5.67, 3.54, 9.37], [-5.67, 1.75, 9.84], [-4.25, 4.71, 9.81], [-5.67, 5.85, 10.32], [-4.25, 4.25, 11.67], [-4.25, 2.47, 12.18], [-5.67, 5.41, 12.18], [-4.25, 0.68, 12.7], [-5.67, 4.94, 14.02], [-5.67, 3.15, 14.54], [-4.25, 0.21, 14.54], [-5.67, 1.36, 15.05], [-4.25, 5.62, 16.37], [-4.25, 3.83, 16.89], [-5.67, 0.89, 16.89], [-4.25, 2.04, 17.41], [-5.67, 0.42, 18.73], [-5.67, 4.51, 19.25], [-4.25, 1.57, 19.25], [-5.68, 2.73, 19.76], [-4.25, 1.13, 21.08], [-4.25, 5.23, 21.56], [-5.68, 2.27, 21.6], [-4.25, 3.45, 22.03], [-5.62, 1.82, 23.43], [-5.64, -0.02, 23.9], [-4.25, 3.12, 23.84], [-5.65, 4.09, 24.48], [-1.42, 2.82, 6.97], [-1.42, 1.03, 7.46], [-2.83, 3.79, 7.54], [-1.42, 5.09, 7.88], [-2.84, 3.54, 9.37], [-2.83, 1.75, 9.84], [-1.42, 4.71, 9.81], [-2.83, 5.85, 10.32], [-1.42, 4.25, 11.67], [-1.42, 2.47, 12.18], [-2.83, 5.41, 12.18], [-1.42, 0.68, 12.7], [-2.83, 4.94, 14.02], [-2.83, 3.15, 14.54], [-1.42, 0.21, 14.54], [-2.83, 1.36, 15.05], [-1.42, 5.62, 16.37], [-1.42, 3.83, 16.89], [-2.83, 0.89, 16.89], [-1.42, 2.04, 17.41], [-2.83, 0.42, 18.73], [-2.83, 4.51, 19.25], [-1.42, 1.57, 19.25], [-2.82, 2.73, 19.76], [-1.41, 1.1, 21.1], [-1.42, 5.19, 21.61], [-2.82, 2.27, 21.6], [-1.41, 3.41, 22.14], [-2.88, 1.82, 23.43], [-2.86, -0.02, 23.89], [-1.45, 2.98, 24.04], [-2.86, 4.09, 24.48], [-7.09, 2.82, 6.97], [-7.09, 1.03, 7.46], [-0.0, 3.79, 7.54], [-7.09, 5.09, 7.88], [-0.0, 3.54, 9.37], [-8.5, 1.75, 9.84], [-7.09, 4.71, 9.81], [-0.0, 5.85, 10.32], [-7.09, 4.25, 11.67], [-7.09, 2.47, 12.18], [0.0, 5.41, 12.18], [-7.09, 0.68, 12.7], [-8.5, 4.94, 14.02], [0.0, 3.15, 14.54], [-7.09, 0.21, 14.54], [0.0, 1.36, 15.05], [-7.09, 5.62, 16.37], [-7.09, 3.83, 16.89], [-8.5, 0.89, 16.89], [-7.09, 2.04, 17.41], [0.0, 0.42, 18.73], [0.0, 4.51, 19.25], [-7.09, 1.57, 19.25], [0.0, 2.73, 19.78], [-7.09, 1.1, 21.1], [-7.09, 5.19, 21.61], [0.0, 2.26, 21.65], [-7.09, 3.41, 22.14], [-8.5, 1.78, 23.52], [-8.5, 5.79, 23.83], [-7.06, 2.99, 24.03], [-8.5, 4.04, 24.57], [-8.49, 0.43, 46.19], [-2.11, 1.52, 46.81], [-2.11, 2.96, 44.75], [-8.49, 4.37, 44.61], [-8.49, 5.9, 42.56], [-2.11, 1.44, 42.64], [-2.12, 2.92, 40.57], [-8.49, 4.34, 40.57], [-8.49, 5.86, 38.53], [-2.12, 1.4, 38.53], [-2.12, 2.92, 36.48], [-8.49, 4.34, 36.48], [-8.49, 5.86, 34.44], [-2.12, 1.4, 34.44], [-2.12, 2.92, 32.39], [-8.49, 4.34, 32.39], [-8.49, 0.04, 30.4], [-2.14, 1.4, 30.35], [-2.13, 2.91, 28.29], [-8.5, 4.28, 28.44], [-8.5, 5.77, 26.48], [-1.99, 1.46, 26.24], [-4.24, 0.43, 46.19], [-6.36, 1.52, 46.81], [-6.36, 2.96, 44.75], [-4.24, 4.37, 44.61], [-4.24, 5.9, 42.56], [-6.36, 1.44, 42.64], [-6.37, 2.92, 40.57], [-4.24, 4.34, 40.57], [-4.24, 5.86, 38.53], [-6.37, 1.4, 38.53], [-6.37, 2.92, 36.48], [-4.24, 4.34, 36.48], [-4.24, 5.86, 34.44], [-6.37, 1.4, 34.44], [-6.37, 2.92, 32.39], [-4.24, 4.34, 32.39], [-4.24, 5.83, 30.34], [-6.34, 1.4, 30.35], [-6.35, 2.91, 28.29], [-4.24, 4.37, 28.23], [-4.25, 0.11, 26.3], [-6.5, 1.46, 26.24]], "largest_force_eV_per_A": 0.032}, "run_times": ["structure search with the learned potential PET-MAD and D3 (140 atoms): 297 s on 16 vCPUs (AMD EPYC).", "r²SCAN+rVV10 potentials and edges of a bulk crystal in our DFT code, 2 runs (2 to 4 atoms): 5 to 13 s each on 16 vCPUs (AMD EPYC, Intel Xeon).", "HSE06 band edges of a bulk crystal in our DFT code, 2 runs (2 to 4 atoms): 6 to 7 s each on 16 vCPUs (AMD EPYC, Intel Xeon).", "r²SCAN+rVV10 relaxation of a slab in our DFT code, 3 runs (44 to 140 atoms): 43 to 332 s each on 16 vCPUs (AMD EPYC, Intel Xeon).", "r²SCAN+rVV10 single point of a slab in our DFT code, 3 runs (44 to 140 atoms): 42 to 233 s each on 16 vCPUs (AMD EPYC)."]}